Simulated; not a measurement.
{"subject": "Diffusion of Al in place of Ti, with one Ti vacancy, along the Σ5 (210)[001] symmetric tilt boundary of TiN (rock salt)", "series": ["Vacancies, alone or with a guest, diffusing along the Σ5 (210)[001] symmetric tilt boundary of TiN (rock salt), in which the moving element changes", "Diffusion of Al in place of Ti, with one Ti vacancy, along grain boundaries of TiN (rock salt), in which the boundary changes"], "method": "Plane-wave PAW r²SCAN, at a cutoff of 510 eV, with no spin–orbit coupling, zero-point energy, tunnelling or entropy. The periodic cell has 208 sites and one defect, 8.5 Å from its images. Its size is fixed, as are the atoms at its second boundary, 13.3 Å away. The perfect crystal's cell has 128 sites, and meshes that are about as dense. A learned potential proposed the defect's forms and the hops between them, some of several atoms at once, within about 4.5 Å of the boundary. An optimiser of ours then relaxed on r²SCAN's forces the forms that might be lowest, and the forms and saddles of the lowest routes, aiming at 0.03 eV/Å, on 5 k-points and with a Gaussian smearing of 0.25 eV. Those runs had no spin. Hops in which atoms pass from site to site in a ring round the cell were left out. Each relaxed hop was traced from end to end, in steps that move no atom by more than about 1 Å, so a short one may have no points but its ends and its top. No frequencies were calculated. Each energy is a single point on 28 k-points, with a search for lower electronic states, extrapolated from a smearing of 0.15 eV. There the program solves a few k-points and interpolates to the rest, and the search's trials take a coarser mesh. The other methods are such single points on r²SCAN's deciding structures, on 28 k-points, scaled to their own volume of TiN: PBEsol (480 eV, lengths × 0.9931) and RPBE (480 eV, lengths × 1.01). Lengths, charges and moments are r²SCAN's. A route is a chain of hops that carries Al on without end, at least partly along the named direction, and its migration barrier is its highest point over that defect's lowest form. A guest and its vacancy or extra atom travel together, within about half the cell's width, so routes on which they part are left out. Of the host's atoms only Ti was sent from site to site, so forms and routes with antisites weren't sought, though any that turned up count. They could raise or lower the barrier. Each migration barrier counts from the lowest state in its own cell, so where the boundary binds the mover it can have a higher one than the crystal and still carry more.", "known_errors": "In random cases without a gap, a second search, twice as hard and on another potential, changed the easiest direction's value by 0.03 eV on average (2% of the mean value), and by over 0.1 eV in 4 of 32, and the other direction's by 0.02 eV on average (1% of the mean value), and by over 0.1 eV in 3 of 32. In tests, mostly of metals' grain boundaries, a new search in a cell of about twice the area changed the easiest direction's value by 0.15 eV on average (8% of the mean value), and by over 0.1 eV in 7 of 12, and the other direction's by 0.13 eV on average (6% of the mean value), and by over 0.1 eV in 3 of 11. One ordered boundary or interface at 0 K isn't a real one, which is more disordered and has many routes.", "lab_check": "Too few measurements could be compared to pass or fail our migration barriers in conducting compounds. The mean error of r²SCAN was 1.56 eV for 3 loosely measured activation energies of guests in films of TiN (205% of their size, with all of ours too high). Such measurements disagree widely, and a film may have open gaps between its grains.", "clean_boundary": {"method": "r²SCAN", "crystal": "rock salt", "sigma": 5, "disorientation_deg": 36.87, "energy_J_m2": 1.81, "excess_volume_A": 0.96, "work_of_separation_J_m2": 2.73, "roomiest_hole_radius_A": 2.38, "roomiest_hole_radius_in_the_bulk_A": 1.83, "repeat_in_coincidence_cells": 1, "found_by": "A search of 659 trials on interatomic potentials, ranked by the learned PET-MAD, varied the grains' slide, the boundary's number of atoms and its repeat, at the crystal's composition. r²SCAN relaxed the lowest candidates, and this is the lowest of those that ended soundly, or the simplest that ties with it."}, "in_the_perfect_crystal": [{"defect": "Al in place of Ti, with one Ti vacancy", "searched": {"PET-MAD": {"starts": 20, "forms": 4, "paths": 13}, "r²SCAN": {"forms": 4, "paths": 2}}, "forms": [{"form": "A", "Al": {"neighbours_A": {"N": [1.97, 2.03, 2.06, 2.06, 2.06, 2.06]}, "next_atom_beyond_those_A": 2.99, "Voronoi_volume_A3": 8.5, "from_the_nearest_Ti_site_A": 0.01, "Bader_charge_e": 2.54}, "emptiest_Ti_site_before_it_was_emptied": {"neighbours_A": {"N": [2.12, 2.12, 2.12, 2.12, 2.12, 2.12]}, "next_atom_beyond_those_A": 2.99, "Voronoi_volume_A3": 9.5}, "nearest_atom_to_that_site_now_A": 2.17, "Al_to_that_A": 4.24, "over_the_lowest_form_eV": {"r²SCAN": 0.0}}, {"form": "B", "Al": {"neighbours_A": {"N": [2.0, 2.0, 2.05, 2.05, 2.12, 2.13]}, "next_atom_beyond_those_A": 2.91, "Voronoi_volume_A3": 8.7, "from_the_nearest_Ti_site_A": 0.11, "Bader_charge_e": 2.54}, "emptiest_Ti_site_before_it_was_emptied": {"neighbours_A": {"N": [2.12, 2.12, 2.12, 2.12, 2.12, 2.12]}, "next_atom_beyond_those_A": 2.99, "Voronoi_volume_A3": 9.5}, "nearest_atom_to_that_site_now_A": 2.18, "Al_to_that_A": 2.89, "over_the_lowest_form_eV": {"r²SCAN": 0.23}}], "main_hops": [{"hop": 1, "between_forms": ["B", "B"], "atoms_that_move_A": [["Al", 2.78]], "Al_at_the_top": {"neighbours_A": {"N": [1.75, 1.75]}, "next_atom_beyond_those_A": 2.11, "Voronoi_volume_A3": 10.3, "Bader_charge_e": 2.48}, "top_over_its_two_ends_eV": {"r²SCAN": [2.21, 2.21]}, "top_over_the_lowest_form_eV": {"r²SCAN": 2.44}}, {"hop": 2, "between_forms": ["A", "B"], "atoms_that_move_A": [["Ti", 2.84]], "Ti_at_the_top": {"neighbours_A": {"N": [1.87, 1.87, 2.13, 2.14]}, "next_atom_beyond_those_A": 2.47, "Voronoi_volume_A3": 10.9, "Bader_charge_e": 1.81}, "top_over_its_two_ends_eV": {"r²SCAN": [3.81, 3.58]}, "top_over_the_lowest_form_eV": {"r²SCAN": 3.81}}], "lowest_route_in_any_direction": {"hops_in_a_repeat": 6, "repeat_A": 3.0, "highest_hop": 2, "migration_barrier_eV": {"r²SCAN": 3.81, "PBEsol": 3.94, "RPBE": 3.48}}}], "at_the_boundary": [{"defect": "Al in place of Ti, with one Ti vacancy", "searched": {"PET-MAD": {"starts": 96, "forms": 97, "paths": 810}, "r²SCAN": {"forms": 24, "paths": 25, "further_tops_looked_at": 26}}, "forms": [{"form": "A", "Al": {"height_A": 2.08, "neighbours_A": {"N": [1.93, 1.94, 1.94, 1.97, 2.05]}, "next_atom_beyond_those_A": 2.86, "Voronoi_volume_A3": 10.4, "from_the_nearest_Ti_site_A": 0.05, "Bader_charge_e": 2.51}, "emptiest_Ti_site_before_it_was_emptied": {"height_A": 2.05, "neighbours_A": {"N": [1.96, 2.07, 2.09, 2.12, 2.12]}, "next_atom_beyond_those_A": 2.89, "Voronoi_volume_A3": 11.9}, "nearest_atom_to_that_site_now_A": 2.04, "Al_to_that_A": 4.23, "over_the_lowest_form_eV": {"r²SCAN": 0.0}}, {"form": "B", "Al": {"height_A": 1.01, "neighbours_A": {"N": [1.87, 1.92, 1.96, 2.05, 2.3]}, "next_atom_beyond_those_A": 2.83, "Voronoi_volume_A3": 10.7, "from_the_nearest_Ti_site_A": 0.2, "Bader_charge_e": 2.51}, "emptiest_Ti_site_before_it_was_emptied": {"height_A": 2.05, "neighbours_A": {"N": [1.96, 2.07, 2.09, 2.12, 2.12]}, "next_atom_beyond_those_A": 2.89, "Voronoi_volume_A3": 11.9}, "nearest_atom_to_that_site_now_A": 2.03, "Al_to_that_A": 2.71, "over_the_lowest_form_eV": {"r²SCAN": 0.42}}, {"form": "C", "Al": {"height_A": 0.99, "neighbours_A": {"N": [1.88, 1.9, 2.01, 2.1, 2.1]}, "next_atom_beyond_those_A": 2.85, "Voronoi_volume_A3": 10.6, "from_the_nearest_Ti_site_A": 0.03, "Bader_charge_e": 2.51}, "emptiest_Ti_site_before_it_was_emptied": {"height_A": 2.77, "neighbours_A": {"N": [2.01, 2.1, 2.12, 2.12, 2.14, 2.22]}, "next_atom_beyond_those_A": 2.9, "Voronoi_volume_A3": 9.5}, "nearest_atom_to_that_site_now_A": 2.11, "Al_to_that_A": 3.99, "over_the_lowest_form_eV": {"r²SCAN": 1.1}}, {"form": "D", "Al": {"height_A": 1.03, "neighbours_A": {"N": [1.91, 1.94, 1.99, 2.0, 2.23]}, "next_atom_beyond_those_A": 2.8, "Voronoi_volume_A3": 10.7, "from_the_nearest_Ti_site_A": 0.11, "Bader_charge_e": 2.51}, "emptiest_Ti_site_before_it_was_emptied": {"height_A": 2.77, "neighbours_A": {"N": [2.01, 2.1, 2.12, 2.12, 2.14, 2.22]}, "next_atom_beyond_those_A": 2.9, "Voronoi_volume_A3": 9.5}, "nearest_atom_to_that_site_now_A": 2.11, "Al_to_that_A": 2.91, "over_the_lowest_form_eV": {"r²SCAN": 1.17}}, {"form": "E", "Al": {"height_A": 1.0, "neighbours_A": {"N": [1.9, 1.9, 2.02, 2.07, 2.09]}, "next_atom_beyond_those_A": 2.9, "Voronoi_volume_A3": 10.5, "from_the_nearest_Ti_site_A": 0.05, "Bader_charge_e": 2.51}, "emptiest_Ti_site_before_it_was_emptied": {"height_A": 1.01, "neighbours_A": {"N": [1.94, 2.0, 2.1, 2.12, 2.12]}, "next_atom_beyond_those_A": 2.9, "Voronoi_volume_A3": 11.3}, "nearest_atom_to_that_site_now_A": 2.03, "Al_to_that_A": 5.14, "over_the_lowest_form_eV": {"r²SCAN": 1.38}}, {"form": "F", "Al": {"height_A": 0.91, "neighbours_A": {"N": [1.87, 1.91, 1.95, 2.1, 2.29]}, "next_atom_beyond_those_A": 2.8, "Voronoi_volume_A3": 11.0, "from_the_nearest_Ti_site_A": 0.2, "Bader_charge_e": 2.5}, "emptiest_Ti_site_before_it_was_emptied": {"height_A": 1.01, "neighbours_A": {"N": [1.94, 2.0, 2.1, 2.12, 2.12]}, "next_atom_beyond_those_A": 2.9, "Voronoi_volume_A3": 11.3}, "nearest_atom_to_that_site_now_A": 2.03, "Al_to_that_A": 2.74, "over_the_lowest_form_eV": {"r²SCAN": 1.39}}, {"form": "G", "Al": {"height_A": 2.63, "neighbours_A": {"N": [1.95, 1.95, 2.0, 2.13, 2.17, 2.26]}, "next_atom_beyond_those_A": 2.84, "Voronoi_volume_A3": 8.9, "from_the_nearest_Ti_site_A": 0.17, "Bader_charge_e": 2.54}, "emptiest_Ti_site_before_it_was_emptied": {"height_A": 1.01, "neighbours_A": {"N": [1.94, 2.0, 2.1, 2.12, 2.12]}, "next_atom_beyond_those_A": 2.9, "Voronoi_volume_A3": 11.3}, "nearest_atom_to_that_site_now_A": 2.04, "Al_to_that_A": 2.83, "over_the_lowest_form_eV": {"r²SCAN": 1.44}}, {"form": "H", "Al": {"height_A": 0.99, "neighbours_A": {"N": [1.9, 1.91, 2.04, 2.06, 2.08]}, "next_atom_beyond_those_A": 2.89, "Voronoi_volume_A3": 10.6, "from_the_nearest_Ti_site_A": 0.06, "Bader_charge_e": 2.51}, "emptiest_Ti_site_before_it_was_emptied": {"height_A": 1.01, "neighbours_A": {"N": [1.94, 2.0, 2.1, 2.12, 2.12]}, "next_atom_beyond_those_A": 2.9, "Voronoi_volume_A3": 11.3}, "nearest_atom_to_that_site_now_A": 1.72, "Al_to_that_A": 5.09, "host_atoms_well_off_their_sites": 1, "over_the_lowest_form_eV": {"r²SCAN": 3.49}}], "main_hops": [{"hop": 1, "between_forms": ["F", "F"], "atoms_that_move_A": [["Al", 2.54]], "Al_at_the_top": {"height_A": 0.0, "neighbours_A": {"N": [1.79, 1.79]}, "next_atom_beyond_those_A": 2.21, "Voronoi_volume_A3": 12.5, "Bader_charge_e": 2.41}, "top_over_its_two_ends_eV": {"r²SCAN": [1.21, 1.21]}, "top_over_the_lowest_form_eV": {"r²SCAN": 2.59}}, {"hop": 2, "between_forms": ["D", "G"], "atoms_that_move_A": [["Al", 2.74]], "Al_at_the_top": {"height_A": 1.25, "neighbours_A": {"N": [1.77, 1.88]}, "next_atom_beyond_those_A": 2.3, "Voronoi_volume_A3": 13.6, "Bader_charge_e": 2.09}, "top_over_its_two_ends_eV": {"r²SCAN": [1.98, 1.7]}, "top_over_the_lowest_form_eV": {"r²SCAN": 3.14}}, {"hop": 3, "between_forms": ["B", "C"], "atoms_that_move_A": [["Ti", 2.66]], "Ti_at_the_top": {"height_A": 1.29, "neighbours_A": {"N": [1.77, 2.06]}, "next_atom_beyond_those_A": 2.31, "Voronoi_volume_A3": 14.6, "Bader_charge_e": 1.65}, "top_over_its_two_ends_eV": {"r²SCAN": [3.14, 2.46]}, "top_over_the_lowest_form_eV": {"r²SCAN": 3.56}}, {"hop": 4, "between_forms": ["one that isn't listed", "B"], "atoms_that_move_A": [["Ti", 1.78]], "Ti_at_the_top": {"height_A": 0.2, "neighbours_A": {"N": [1.85, 1.96, 1.97]}, "next_atom_beyond_those_A": 2.55, "Voronoi_volume_A3": 14.5, "Bader_charge_e": 1.78, "moment_muB": 0.21}, "top_over_the_lowest_form_eV": {"r²SCAN": 3.57}}, {"hop": 5, "between_forms": ["one that isn't listed", "one that isn't listed"], "atoms_that_move_A": [["Ti", 1.62]], "Ti_at_the_top": {"height_A": 0.25, "neighbours_A": {"N": [1.86, 1.87, 2.02]}, "next_atom_beyond_those_A": 2.61, "Voronoi_volume_A3": 13.4, "Bader_charge_e": 1.77, "moment_muB": 0.35}, "top_over_the_lowest_form_eV": {"r²SCAN": 3.63}}, {"hop": 6, "between_forms": ["one that isn't listed", "one that isn't listed"], "atoms_that_move_A": [["Ti", 1.61]], "Ti_at_the_top": {"height_A": 0.25, "neighbours_A": {"N": [1.86, 1.87, 2.02]}, "next_atom_beyond_those_A": 2.61, "Voronoi_volume_A3": 13.4, "Bader_charge_e": 1.77, "moment_muB": 0.34}, "top_over_the_lowest_form_eV": {"r²SCAN": 3.63}}, {"hop": 7, "between_forms": ["H", "one that isn't listed"], "atoms_that_move_A": [["Ti", 1.6]], "Ti_at_the_top": {"height_A": 0.25, "neighbours_A": {"N": [1.86, 1.86, 2.02]}, "next_atom_beyond_those_A": 2.6, "Voronoi_volume_A3": 13.3, "Bader_charge_e": 1.79, "moment_muB": 0.25}, "top_over_the_lowest_form_eV": {"r²SCAN": 3.65}}, {"hop": 8, "between_forms": ["E", "H"], "atoms_that_move_A": [["Ti", 1.63]], "Ti_at_the_top": {"height_A": 0.26, "neighbours_A": {"N": [1.85, 1.86, 2.01]}, "next_atom_beyond_those_A": 2.62, "Voronoi_volume_A3": 13.3, "Bader_charge_e": 1.78, "moment_muB": 0.35}, "top_over_its_two_ends_eV": {"r²SCAN": [2.3, 0.19]}, "top_over_the_lowest_form_eV": {"r²SCAN": 3.68}}], "lowest_route_along_[001]": {"hops_in_a_repeat": 14, "repeat_A": {"[001]": 4.23, "[1-20]": 0.0}, "highest_hop": 4, "migration_barrier_eV": {"r²SCAN": 3.57, "PBEsol": 3.61, "RPBE": 3.36}}, "lowest_route_along_[1-20]": {"hops_in_a_repeat": 20, "repeat_A": {"[001]": 2.12, "[1-20]": 4.73}, "highest_hop": 8, "migration_barrier_eV": {"r²SCAN": 3.68, "PBEsol": 3.66, "RPBE": 3.36}}}], "result": {"in the perfect crystal": {"migration_barrier_eV": {"r²SCAN": 3.81, "PBEsol": 3.94, "RPBE": 3.48}}, "along [001]": {"migration_barrier_eV": {"r²SCAN": 3.57, "PBEsol": 3.61, "RPBE": 3.36}}, "along [1-20]": {"migration_barrier_eV": {"r²SCAN": 3.68, "PBEsol": 3.66, "RPBE": 3.36}}, "segregation_energy_eV_negative_if_bound": {"r²SCAN": -0.64, "PBEsol": -0.58, "RPBE": -0.58}, "easiest_top_over_the_lowest_state_in_the_perfect_crystal_eV": {"r²SCAN": 2.94, "PBEsol": 3.03, "RPBE": 2.78}, "easiest_direction_less_the_perfect_crystal_eV": {"r²SCAN": -0.24, "PBEsol": -0.33, "RPBE": -0.12}, "agreement": "The methods agree on the sign. In r²SCAN, PBEsol and RPBE the migration barrier is lower along the boundary. They span 0.21 eV, or 64% of the largest.", "with_the_segregation_energy_counted": {"about": "That difference plus the segregation energy is the change in the activation energy of the flux that this defect carries, while it's dilute and in equilibrium with the perfect crystal. A strongly bound one soon fills its sites, and then gains less. Another defect may carry more.", "easiest_direction_less_the_perfect_crystal_eV": {"r²SCAN": -0.88, "PBEsol": -0.91, "RPBE": -0.7}, "agreement": "The methods agree on the sign. In r²SCAN, PBEsol and RPBE that flux has a lower activation energy along the boundary. They span 0.21 eV, or 23% of the largest."}, "log10_rates": {"about": "The common logarithm of (kT/h) exp(−E/kT), per second, with that migration barrier as E. The prefactor is assumed, and entropies and correlation are left out, so it may be off by a few powers of ten. It's for a defect that is already there.", "at_100_C": {"easiest direction": {"r²SCAN": -35.3, "PBEsol": -35.9, "RPBE": -32.5, "spread": 3.4}, "perfect crystal": {"r²SCAN": -38.6, "PBEsol": -40.3, "RPBE": -34.1, "spread": 6.2}}, "at_400_C": {"easiest direction": {"r²SCAN": -13.6, "PBEsol": -13.9, "RPBE": -12.0, "spread": 1.9}, "perfect crystal": {"r²SCAN": -15.4, "PBEsol": -16.4, "RPBE": -12.9, "spread": 3.5}}}}, "structures": {"of": "Al in place of Ti, with one Ti vacancy, at the boundary, relaxed in r²SCAN", "cell_A": [[8.4644, 0.0, 0.0], [0.0, 9.4634, 0.0], [0.0, 0.0, 26.5286]], "boundary_at_z_A": 13.26, "symbols": "N N N N N N N N N N N N N N N N Ti Ti Ti Ti Ti Ti Ti Ti N N N N N N N N N N N N N N N N N N N N N N N N N N N N N N N N N N N N N N N N N N N N N N N N N N N N N N N N N N N N N N N N N N N N N N N N N N N N N N N N N N N N N N N N Ti Ti Ti Ti Ti Ti Ti Ti Ti Ti Ti Ti Ti Ti Ti Ti Ti Ti Ti Ti Ti Ti Ti Ti Ti Ti Ti Ti Ti Ti Ti Ti Ti Ti Ti Ti Ti Ti Ti Ti Ti Ti Ti Ti Ti Ti Ti Ti Ti Ti Ti Ti Ti Ti Ti Ti Ti Ti Ti Ti Ti Ti Ti Ti Ti Ti Ti Ti Ti Ti Ti Ti Ti Ti Ti Ti Ti Ti Ti Ti Ti Ti Ti Ti Ti Ti Ti Ti Ti Ti Ti Ti Ti Ti Al", "lowest_form_A": [[0.0, 4.19, 0.98], [2.12, 2.37, 1.88], [0.0, 2.37, 24.65], [2.12, 4.19, 25.55], [4.23, 4.19, 0.98], [6.35, 2.37, 1.88], [4.23, 2.37, 24.65], [6.35, 4.19, 25.55], [2.12, 8.93, 0.98], [4.23, 7.1, 1.88], [2.12, 7.1, 24.65], [4.23, 8.93, 25.55], [6.35, 8.93, 0.98], [8.46, 7.1, 1.88], [6.35, 7.1, 24.65], [8.46, 8.93, 25.55], [2.12, 4.11, 1.01], [0.0, 4.11, 25.52], [6.35, 4.11, 1.01], [4.23, 4.11, 25.52], [4.23, 8.84, 1.01], [2.12, 8.84, 25.52], [8.46, 8.84, 1.01], [6.35, 8.84, 25.52], [0.0, 0.47, 2.81], [-0.0, 3.32, 3.8], [2.12, 1.42, 4.74], [2.12, 4.26, 5.73], [-0.0, 2.36, 6.65], [2.11, 0.47, 7.56], [2.12, 3.31, 8.56], [-0.0, 1.4, 9.46], [-0.0, 4.2, 10.5], [1.93, 2.36, 11.34], [-0.0, 0.61, 12.25], [2.11, 0.56, 14.22], [-0.0, 2.36, 15.12], [2.12, 4.26, 16.06], [2.12, 1.41, 17.04], [-0.0, 3.31, 17.98], [-0.0, 0.47, 18.97], [2.12, 2.37, 19.89], [0.0, 4.26, 20.8], [-0.0, 1.43, 21.79], [2.12, 3.33, 22.74], [2.12, 0.47, 23.72], [4.23, 0.47, 2.81], [4.23, 3.32, 3.8], [6.35, 1.42, 4.74], [6.35, 4.26, 5.73], [4.23, 2.36, 6.64], [6.35, 0.47, 7.56], [6.34, 3.31, 8.55], [4.23, 1.37, 9.41], [4.23, 4.28, 10.46], [6.53, 2.36, 11.34], [4.23, 0.48, 12.31], [6.35, 0.56, 14.22], [4.23, 2.37, 15.14], [6.35, 4.26, 16.06], [6.35, 1.41, 17.04], [4.23, 3.31, 17.98], [4.23, 0.47, 18.98], [6.35, 2.37, 19.89], [4.23, 4.26, 20.8], [4.23, 1.43, 21.79], [6.35, 3.33, 22.74], [6.35, 0.47, 23.72], [2.12, 5.2, 2.81], [2.11, 8.05, 3.78], [4.23, 6.15, 4.73], [4.23, 8.98, 5.69], [2.12, 7.09, 6.64], [4.23, 5.18, 7.57], [4.23, 8.06, 8.53], [2.11, 6.14, 9.49], [2.12, 9.01, 10.48], [4.23, 7.09, 11.37], [2.12, 5.27, 12.27], [4.23, 5.28, 14.23], [2.12, 7.09, 15.13], [4.23, 8.99, 16.06], [4.23, 6.14, 17.04], [2.12, 8.04, 17.98], [2.11, 5.21, 18.97], [4.23, 7.1, 19.89], [2.12, 8.99, 20.8], [2.12, 6.16, 21.79], [4.23, 8.06, 22.74], [4.23, 5.21, 23.72], [6.35, 5.2, 2.81], [6.35, 8.05, 3.79], [8.46, 6.15, 4.74], [8.46, 8.98, 5.72], [6.34, 7.09, 6.64], [8.46, 5.19, 7.56], [8.46, 8.05, 8.55], [6.35, 6.14, 9.49], [6.34, 9.01, 10.48], [8.46, 7.1, 11.4], [6.34, 5.27, 12.27], [8.46, 5.27, 14.23], [6.35, 7.09, 15.13], [8.46, 9.0, 16.05], [8.46, 6.14, 17.04], [6.35, 8.04, 17.98], [6.35, 5.21, 18.97], [8.46, 7.1, 19.89], [6.35, 8.99, 20.8], [6.35, 6.16, 21.79], [8.46, 8.06, 22.74], [8.46, 5.21, 23.72], [0.0, 2.42, 2.05], [2.11, 0.56, 2.76], [2.12, 3.34, 3.83], [-0.0, 1.39, 4.75], [-0.0, 4.24, 5.69], [2.12, 2.37, 6.66], [-0.0, 0.46, 7.59], [-0.0, 3.34, 8.54], [2.2, 1.41, 9.46], [2.19, 4.12, 10.51], [2.19, 0.69, 12.22], [-0.0, 0.64, 14.23], [2.12, 2.31, 15.3], [-0.0, 4.17, 16.02], [-0.0, 1.39, 17.07], [2.12, 3.35, 18.0], [2.11, 0.49, 18.92], [-0.0, 2.37, 19.89], [2.12, 4.25, 20.86], [2.12, 1.39, 21.77], [0.0, 3.35, 22.7], [-0.0, 0.56, 23.75], [2.12, 2.42, 24.48], [4.23, 2.42, 2.05], [6.35, 0.56, 2.76], [6.35, 3.34, 3.83], [4.23, 1.38, 4.74], [4.23, 4.25, 5.69], [6.34, 2.37, 6.66], [4.23, 0.43, 7.54], [4.23, 3.3, 8.62], [6.26, 1.41, 9.46], [6.27, 4.12, 10.52], [6.27, 0.69, 12.22], [4.23, 0.63, 14.26], [6.34, 2.31, 15.3], [4.23, 4.17, 16.02], [4.23, 1.39, 17.08], [6.35, 3.35, 18.0], [6.35, 0.49, 18.92], [4.23, 2.37, 19.89], [6.35, 4.25, 20.86], [6.35, 1.39, 21.77], [4.23, 3.35, 22.7], [4.23, 0.56, 23.75], [6.35, 2.42, 24.48], [2.11, 7.15, 2.04], [4.23, 5.3, 2.77], [4.23, 8.07, 3.83], [2.11, 6.11, 4.74], [2.11, 8.98, 5.67], [4.23, 7.09, 6.62], [2.12, 5.21, 7.63], [2.12, 8.08, 8.54], [4.23, 6.18, 9.41], [4.23, 9.02, 10.53], [2.12, 7.04, 11.22], [4.23, 5.34, 12.21], [2.12, 5.36, 14.27], [4.23, 7.05, 15.3], [2.12, 8.9, 16.02], [2.11, 6.13, 17.07], [4.23, 8.08, 18.0], [4.23, 5.22, 18.92], [2.12, 7.1, 19.89], [4.23, 8.98, 20.86], [4.23, 6.12, 21.78], [2.12, 8.08, 22.7], [2.12, 5.3, 23.75], [4.23, 7.15, 24.48], [6.35, 7.15, 2.04], [8.46, 5.3, 2.78], [8.46, 8.08, 3.83], [6.35, 6.11, 4.74], [6.35, 8.98, 5.67], [8.46, 7.09, 6.65], [6.34, 5.21, 7.63], [6.34, 8.08, 8.54], [8.46, 6.14, 9.44], [8.46, 8.91, 10.51], [6.34, 7.04, 11.22], [8.46, 5.35, 12.22], [6.34, 5.36, 14.27], [8.46, 7.05, 15.29], [6.35, 8.9, 16.02], [6.35, 6.13, 17.07], [8.46, 8.08, 18.0], [8.46, 5.22, 18.92], [6.35, 7.1, 19.89], [8.46, 8.98, 20.86], [8.46, 6.12, 21.78], [6.35, 8.08, 22.7], [6.35, 5.3, 23.75], [8.46, 7.15, 24.48], [-0.0, 2.27, 11.18]], "top_of_the_easiest_route_A": [[0.0, 4.19, 0.98], [2.12, 2.37, 1.88], [0.0, 2.37, 24.65], [2.12, 4.19, 25.55], [4.23, 4.19, 0.98], [6.35, 2.37, 1.88], [4.23, 2.37, 24.65], [6.35, 4.19, 25.55], [2.12, 8.93, 0.98], [4.23, 7.1, 1.88], [2.12, 7.1, 24.65], [4.23, 8.93, 25.55], [6.35, 8.93, 0.98], [8.46, 7.1, 1.88], [6.35, 7.1, 24.65], [8.46, 8.93, 25.55], [2.12, 4.11, 1.01], [0.0, 4.11, 25.52], [6.35, 4.11, 1.01], [4.23, 4.11, 25.52], [4.23, 8.84, 1.01], [2.12, 8.84, 25.52], [8.46, 8.84, 1.01], [6.35, 8.84, 25.52], [-0.0, 0.46, 2.81], [-0.0, 3.31, 3.79], [2.11, 1.4, 4.73], [2.11, 4.23, 5.73], [-0.0, 2.33, 6.64], [2.11, 0.44, 7.56], [2.1, 3.26, 8.58], [-0.0, 1.32, 9.41], [-0.01, 4.24, 10.46], [2.15, 2.26, 11.42], [-0.01, 0.35, 12.23], [2.07, 0.83, 14.05], [0.0, 2.45, 15.23], [2.12, 4.33, 16.08], [2.11, 1.45, 17.06], [0.0, 3.35, 17.99], [-0.0, 0.51, 18.96], [2.12, 2.4, 19.9], [0.0, 4.29, 20.81], [-0.0, 1.45, 21.8], [2.12, 3.34, 22.74], [2.12, 0.48, 23.72], [4.23, 0.46, 2.81], [4.23, 3.31, 3.8], [6.35, 1.4, 4.74], [6.35, 4.23, 5.73], [4.23, 2.33, 6.64], [6.34, 0.44, 7.56], [6.35, 3.26, 8.56], [4.23, 1.36, 9.48], [4.21, 4.19, 10.49], [6.27, 2.3, 11.38], [4.21, 0.48, 12.27], [6.29, 0.68, 14.23], [4.25, 2.44, 15.16], [6.36, 4.32, 16.07], [6.36, 1.46, 17.04], [4.24, 3.36, 18.0], [4.23, 0.51, 18.97], [6.35, 2.4, 19.89], [4.23, 4.29, 20.8], [4.23, 1.45, 21.8], [6.35, 3.34, 22.74], [6.35, 0.48, 23.72], [2.12, 5.19, 2.81], [2.12, 8.04, 3.79], [4.23, 6.13, 4.74], [4.23, 8.96, 5.72], [2.11, 7.05, 6.63], [4.23, 5.16, 7.56], [4.22, 8.0, 8.53], [2.11, 6.09, 9.48], [2.12, 8.96, 10.52], [4.23, 7.04, 11.37], [2.11, 5.24, 12.28], [4.23, 5.34, 14.25], [2.1, 7.17, 15.12], [4.22, 9.07, 16.02], [4.23, 6.21, 17.04], [2.11, 8.09, 17.98], [2.12, 5.25, 18.97], [4.23, 7.14, 19.89], [2.12, 9.02, 20.81], [2.12, 6.18, 21.79], [4.23, 8.07, 22.74], [4.23, 5.21, 23.72], [6.35, 5.19, 2.81], [6.34, 8.04, 3.78], [8.46, 6.13, 4.72], [8.46, 8.95, 5.69], [6.35, 7.05, 6.63], [8.46, 5.14, 7.56], [8.47, 8.01, 8.51], [6.35, 6.09, 9.48], [6.36, 8.95, 10.47], [8.46, 7.03, 11.35], [6.34, 5.23, 12.29], [8.46, 5.35, 14.24], [6.35, 7.16, 15.13], [8.46, 9.02, 16.11], [8.46, 6.2, 17.05], [6.35, 8.09, 17.98], [6.35, 5.25, 18.97], [8.46, 7.13, 19.91], [6.35, 9.02, 20.8], [6.35, 6.18, 21.79], [8.46, 8.07, 22.74], [8.46, 5.22, 23.72], [-0.0, 2.42, 2.04], [2.12, 0.56, 2.76], [2.12, 3.33, 3.82], [-0.0, 1.36, 4.73], [-0.0, 4.22, 5.69], [2.11, 2.33, 6.65], [0.0, 0.41, 7.54], [-0.0, 3.27, 8.63], [2.01, 1.34, 9.45], [2.04, 4.03, 10.58], [0.38, 1.67, 13.47], [2.18, 2.42, 15.36], [0.01, 4.29, 16.05], [-0.0, 1.4, 17.03], [2.1, 3.38, 18.03], [2.12, 0.54, 18.92], [-0.0, 2.4, 19.9], [2.12, 4.27, 20.86], [2.12, 1.41, 21.77], [0.0, 3.36, 22.71], [0.0, 0.57, 23.75], [2.12, 2.43, 24.48], [4.23, 2.42, 2.05], [6.34, 0.56, 2.76], [6.35, 3.33, 3.82], [4.23, 1.36, 4.75], [4.23, 4.21, 5.69], [6.35, 2.33, 6.65], [4.23, 0.46, 7.6], [4.22, 3.29, 8.56], [6.44, 1.36, 9.46], [6.39, 4.08, 10.52], [4.24, 2.25, 11.2], [6.37, 0.6, 12.25], [4.22, 0.71, 14.27], [6.35, 2.36, 15.3], [4.24, 4.26, 16.05], [4.24, 1.43, 17.07], [6.36, 3.39, 18.0], [6.34, 0.53, 18.92], [4.24, 2.4, 19.89], [6.35, 4.27, 20.86], [6.35, 1.41, 21.78], [4.23, 3.36, 22.71], [4.23, 0.57, 23.75], [6.35, 2.43, 24.48], [2.12, 7.14, 2.04], [4.23, 5.29, 2.77], [4.23, 8.06, 3.82], [2.12, 6.08, 4.74], [2.12, 8.95, 5.69], [4.23, 7.07, 6.64], [2.1, 5.18, 7.62], [2.11, 8.04, 8.51], [4.22, 6.05, 9.45], [4.28, 8.85, 10.45], [2.11, 6.98, 11.19], [4.23, 5.32, 12.25], [2.09, 5.4, 14.27], [4.22, 7.11, 15.28], [2.06, 8.98, 16.06], [2.12, 6.18, 17.07], [4.24, 8.14, 17.97], [4.23, 5.27, 18.92], [2.12, 7.14, 19.89], [4.23, 9.0, 20.86], [4.23, 6.14, 21.78], [2.12, 8.09, 22.71], [2.12, 5.3, 23.75], [4.23, 7.16, 24.48], [6.34, 7.14, 2.04], [8.46, 5.29, 2.77], [8.46, 8.06, 3.82], [6.34, 6.08, 4.74], [6.34, 8.95, 5.67], [8.46, 7.06, 6.62], [6.36, 5.17, 7.62], [6.35, 8.04, 8.52], [8.46, 6.12, 9.41], [8.43, 8.94, 10.51], [6.35, 6.99, 11.2], [8.45, 5.3, 12.21], [6.37, 5.41, 14.28], [8.46, 7.16, 15.31], [6.38, 9.0, 15.99], [6.34, 6.18, 17.07], [8.46, 8.09, 18.04], [8.46, 5.27, 18.92], [6.34, 7.14, 19.9], [8.46, 9.0, 20.85], [8.46, 6.14, 21.77], [6.35, 8.09, 22.71], [6.35, 5.3, 23.75], [8.46, 7.16, 24.48], [2.25, 0.52, 12.16]]}, "run_times": ["search for forms and paths on the learned potential PET-MAD (207 atoms): 5,150 s on 16 vCPUs (AMD EPYC).", "r²SCAN relaxations of forms, paths and saddles in the DFT code, 22 runs (207 atoms): 29 to 204 s each on one H100.", "force constants on the learned potential PET-MAD, from which DFT's optimiser starts, 17 runs (207 atoms): 45 to 239 s each on 8 vCPUs (AMD EPYC, Intel Xeon).", "search for forms and paths on the learned potential PET-MAD, 15 runs (127 to 207 atoms): 4 to 1,295 s each on 8 vCPUs (AMD EPYC, Intel Xeon).", "r²SCAN single point, with a search for lower electronic states, in the DFT code, 16 runs (207 atoms): 54 to 117 s each on one H100.", "PBEsol stresses of the perfect crystal, for its lattice, in the DFT code (2 atoms): 5 s on 16 vCPUs (AMD EPYC).", "PBEsol single point, with a search for lower electronic states, in the DFT code, 5 runs (207 atoms): 30 to 40 s each on one H100.", "RPBE stresses of the perfect crystal, for its lattice, in the DFT code (2 atoms): 5 s on 16 vCPUs (AMD EPYC).", "RPBE single point, with a search for lower electronic states, in the DFT code, 5 runs (207 atoms): 30 to 71 s each on one H100.", "r²SCAN single point, with a search for lower electronic states, in the DFT code, 2 runs (128 to 208 atoms): 316 to 851 s each on 16 vCPUs (AMD EPYC).", "PBEsol single point, with a search for lower electronic states, in the DFT code, 2 runs (128 to 208 atoms): 151 to 520 s each on 16 vCPUs (AMD EPYC).", "RPBE single point, with a search for lower electronic states, in the DFT code, 2 runs (128 to 208 atoms): 141 to 496 s each on 16 vCPUs (AMD EPYC).", "r²SCAN relaxations of forms, paths and saddles in the DFT code, 4 runs (127 atoms): 228 to 724 s each on 8 vCPUs (AMD EPYC).", "r²SCAN single point, with a search for lower electronic states, in the DFT code, 4 runs (127 atoms): 30 to 41 s each on one H200.", "PBEsol single point, with a search for lower electronic states, in the DFT code, 2 runs (127 atoms): 25 to 30 s each on one H200.", "RPBE single point, with a search for lower electronic states, in the DFT code, 2 runs (127 atoms): 19 to 24 s each on one H200."]}